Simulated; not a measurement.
{"property": "how strain changes a point defect's energies", "host": "polar orthorhombic HfO2", "formula": "HfO2", "defect": "Y on a site of Hf paired with an interstitial H", "symbol": "Y_Hf–H_i", "method": "Plane-wave PAW DFT, in a supercell of 144 sites with one k-point away from Γ, Gaussian smearing of 0.01 eV and no symmetry, at 0 K and without vibrations, dispersion or spin–orbit coupling. Each charge starts from its own lowest site, structure and spin, which a search of many sites, rebonded shapes and random moves had found in r²SCAN and HSE06, without strain and with an older build. HSE06 relaxed the atoms to 0.005 eV/Å without strain, and to 0.01 at each strain of the series. DD-r²SCAN and r²SCAN each moved the atoms again, without strain. Each method has its own lattice and elastic constants, and its cutoff's middle is 510 eV in HSE06, 570 eV in DD-r²SCAN and 570 eV in r²SCAN. DD-r²SCAN is a dielectric-dependent global hybrid on r²SCAN, whose 21.2% of exact exchange is the inverse of r²SCAN's optical permittivity. Each relaxed cell was searched for lower electronic states, with an open shell's net spin held. A strained one starts from the unstrained structure and magnetic order, so another form may come lower under strain. Dipoles come from the stress less the perfect supercell's, averaged over the defect's own symmetry. Charged formation energies have Kumagai and Oba's correction, with r²SCAN's static permittivity and its slope in the strain. Their dipoles take the band edge's own slope, in place of the program's estimated offset.", "known_error": "Against measurements, and as a share of their mean size, HSE06 missed the volumes of 12 dopants in Si, Ge, GaAs and diamond by 20% on average, the pressure shifts of 16 levels in Si, Ge, GaAs and InP by 19%, and the traceless dipoles of 6 defects in Si and diamond by 26%, with every clear sign right. Most of those levels' shifts are largely the band's own. No other host was checked, and so no oxide or nitride.", "definitions": "Strain and stress are positive in tension. The conventional cell's a lies along x and its b in the plane of x and y, and tensors are listed as xx, yy, zz, yz, xz and xy. The elastic dipole is minus the formation energy's slope in the strain, with the atoms' chemical potentials fixed. The relaxation volume is that energy's slope in the pressure, where 1 Å³ is 6.24 meV/GPa. It's the crystal's change of volume at a fixed number of sites. An atom's listed neighbours are only its nearest, and may leave out bonds that are over about a tenth longer. A charged defect's values depend on where its electrons go, and have the Fermi level tied to the valence band's top unless they name the conduction band. Where a strain splits either edge, dipoles and slopes take its mean, while the series takes the highest valence state and the lowest conduction one. Under biaxial strain the crystal is a film on the named plane with a free face, and under uniaxial stress a bar along the named direction with free sides, both by linear elasticity. The values hold only for the printed form and its copies under the host's symmetry. Any form on an unlike site or along an unlike bond wasn't strained, though it can lie close in energy and have slopes of the other sign.", "notes": ["All the methods share a supercell and k-point that needn't have the host's symmetry. Where an unpaired electron has nearly equal orbitals to choose from, that can pick one or turn the dipole."], "host_crystal": {"space_group": "Pca2_1", "a_b_c_Å": {"HSE06": [5.245, 5.034, 5.061], "DD-r²SCAN": [5.226, 5.017, 5.043], "r²SCAN": [5.246, 5.03, 5.059]}, "volume_per_atom_Å3": {"HSE06": 11.14, "DD-r²SCAN": 11.02, "r²SCAN": 11.12}, "bulk_modulus_GPa": {"HSE06": 222, "DD-r²SCAN": 235, "r²SCAN": 223}, "elastic_constants_in_HSE06_GPa": {"C11": 384, "C12": 146, "C13": 108, "C22": 425, "C23": 134, "C33": 416, "C44": 100, "C55": 93, "C66": 137}, "band_gap_eV": {"HSE06": 6.09, "DD-r²SCAN": 6.9, "r²SCAN": 4.94}, "gap_under_pressure_meV_per_GPa": {"HSE06": 8.8, "DD-r²SCAN": 11.3, "r²SCAN": 11.1}, "dipole_to_add_per_unit_charge_for_the_conduction_band_in_HSE06_eV": [-0.1, 2.9, 3.4, 0.0, 0.0, 0.0]}, "states": [{"charge": 1, "net_spin_μB": 1, "structure_in_HSE06": {"point_group_within_0.04_Å": "1", "in_words": "One Y has 7 O at 2.13 to 2.39 Å, and lies on a site of Hf, which in the perfect crystal has 7 neighbours at a mean 2.15 Å. One H lies between the sites, with 1 O at 0.97 Å. The largest moments, in μB, are 0.60 on O and 0.28 on O.", "nearest_atoms_Å": ["Y -1.35 -0.24 0.14", "H 1.34 0.24 -0.15", "O 0.64 0.78 -0.55", "O -2.12 1.60 -0.63", "O -2.69 -1.27 1.49", "O -2.90 -1.29 -1.15", "O -0.12 -1.63 -1.18", "O 0.01 -1.58 1.47", "O -0.53 0.92 2.06", "O 1.77 1.45 1.94"]}, "Bader_charges_and_volumes_in_HSE06": "Y +2.28 e and 11.4 Å³; H +0.58 e and 1.6 Å³; the perfect host's Hf +2.78 e and 9.7 Å³; the perfect host's O -1.39 e and 11.9 Å³", "elastic_dipole_eV": {"HSE06": [9.0, 13.9, 14.2, 0.0, 1.6, 0.6], "DD-r²SCAN": [10.6, 13.8, 14.3, 0.8, 1.5, -0.4], "r²SCAN": [9.0, 13.8, 14.1, -0.2, 1.2, 1.7]}, "relaxation_volume_Å3": {"HSE06": 8.8, "DD-r²SCAN": 8.8, "r²SCAN": 8.8}, "relaxation_volume_with_the_Fermi_level_at_the_conduction_band_Å3": {"HSE06": 10.2, "DD-r²SCAN": 10.6, "r²SCAN": 10.5}, "slopes_of_the_formation_energy": {"meV_per_%_of_biaxial_strain": {"(0 0 1)": {"HSE06": -146, "DD-r²SCAN": -158, "r²SCAN": -143}}, "meV_per_%_of_strain_under_uniaxial_stress": {"[1 0 0]": {"HSE06": -25, "DD-r²SCAN": -39, "r²SCAN": -23}}}}, {"charge": 0, "net_spin_μB": 0, "structure_in_HSE06": {"point_group_within_0.1_Å": "1", "in_words": "One Y has 7 O at 2.14 to 2.35 Å, and lies on a site of Hf, which in the perfect crystal has 7 neighbours at a mean 2.15 Å. One H lies between the sites, with 1 O at 0.97 Å.", "nearest_atoms_Å": ["Y -1.36 -0.22 0.17", "H 1.35 0.22 -0.19", "O 0.64 0.78 -0.54", "O -2.14 1.60 -0.64", "O -2.74 -1.28 1.47", "O -0.69 0.81 2.10", "O -2.91 -1.28 -1.17", "O -0.14 -1.62 -1.20", "O 0.00 -1.61 1.44"]}, "Bader_charges_and_volumes_in_HSE06": "Y +2.27 e and 11.4 Å³; H +0.58 e and 1.6 Å³", "elastic_dipole_eV": {"HSE06": [9.3, 11.7, 11.9, 0.6, 0.1, 2.3], "DD-r²SCAN": [10.2, 12.3, 12.3, 0.6, 0.2, 2.2], "r²SCAN": [9.7, 11.9, 12.0, 0.6, 0.1, 2.1]}, "relaxation_volume_Å3": {"HSE06": 7.9, "DD-r²SCAN": 7.9, "r²SCAN": 8.0}, "slopes_of_the_formation_energy": {"meV_per_%_of_biaxial_strain": {"(0 0 1)": {"HSE06": -141, "DD-r²SCAN": -151, "r²SCAN": -144}}, "meV_per_%_of_strain_under_uniaxial_stress": {"[1 0 0]": {"HSE06": -39, "DD-r²SCAN": -43, "r²SCAN": -40}}}}, {"charge": -2, "net_spin_μB": 0, "structure_in_HSE06": {"point_group_within_0.1_Å": "1", "in_words": "One Y has 7 O at 2.22 to 2.43 Å and 1 H at 2.36 Å, and lies 0.15 Å from a site of Hf, which in the perfect crystal has 7 neighbours at a mean 2.15 Å. One H lies between the sites, with 2 Hf at 2.00 to 2.07 Å, 4 O at 2.18 to 2.32 Å and 1 Y at 2.36 Å. One O has 3 Hf at 2.06 to 2.31 Å, 1 H at 2.18 Å, 1 Y at 2.22 Å and 2 O at 2.40 to 2.42 Å, and lies 0.74 Å from a site of O, which in the perfect crystal has 3 neighbours at a mean 2.10 Å.", "nearest_atoms_Å": ["Y -0.54 -1.20 0.29", "O 0.68 0.10 -1.04", "H -0.12 1.08 0.73", "Hf -0.25 1.39 2.70", "Hf -0.23 1.36 -2.40", "Hf 1.88 1.34 0.28", "O 0.88 -2.35 1.55", "O 0.88 2.90 1.53", "O -2.36 -0.24 -0.56", "O 1.54 0.37 2.11", "O -1.16 -0.37 2.31", "O -1.88 2.40 1.49", "Hf 2.24 -1.17 -2.17", "O -1.71 -2.71 -1.07", "O -1.86 -2.72 1.55", "O 1.47 0.34 -3.29", "O 2.96 -0.30 -0.37", "O 1.05 -2.46 -1.05"]}, "Bader_charges_and_volumes_in_HSE06": "Y +2.26 e and 11.5 Å³; H -0.57 e and 5.8 Å³; O -1.40 e and 11.1 Å³", "elastic_dipole_eV": {"HSE06": [6.1, 15.2, 19.5, -5.4, 2.2, -0.5], "DD-r²SCAN": [7.2, 16.1, 20.8, -5.7, 2.3, -0.6], "r²SCAN": [6.8, 15.3, 20.2, -5.5, 2.2, -0.6]}, "relaxation_volume_Å3": {"HSE06": 9.6, "DD-r²SCAN": 10.0, "r²SCAN": 10.1}, "relaxation_volume_with_the_Fermi_level_at_the_conduction_band_Å3": {"HSE06": 6.8, "DD-r²SCAN": 6.4, "r²SCAN": 6.5}, "slopes_of_the_formation_energy": {"meV_per_%_of_biaxial_strain": {"(0 0 1)": {"HSE06": -99, "DD-r²SCAN": -109, "r²SCAN": -100}}, "meV_per_%_of_strain_under_uniaxial_stress": {"[1 0 0]": {"HSE06": 16, "DD-r²SCAN": 14, "r²SCAN": 13}}}}], "levels": [{"transition": "(+1/0)", "notes": ["In r²SCAN it lies outside the gap."], "above_the_valence_band_eV": {"HSE06": 0.46, "DD-r²SCAN": 0.86, "r²SCAN": -0.12}, "growth_of_its_distance_from_the_valence_band_meV_per_GPa": {"HSE06": -6, "DD-r²SCAN": -5, "r²SCAN": -5}, "growth_of_its_distance_from_the_conduction_band_meV_per_GPa": {"HSE06": 15, "DD-r²SCAN": 17, "r²SCAN": 16}}, {"transition": "(0/-2)", "above_the_valence_band_eV": {"HSE06": 4.08, "DD-r²SCAN": 4.49, "r²SCAN": 3.24}, "growth_of_its_distance_from_the_valence_band_meV_per_GPa": {"HSE06": 6, "DD-r²SCAN": 7, "r²SCAN": 6}, "growth_of_its_distance_from_the_conduction_band_meV_per_GPa": {"HSE06": 3, "DD-r²SCAN": 5, "r²SCAN": 5}}], "agreement_of_the_methods": "Each of the defect's volumes and slopes has 3 methods. Of the 15 that aren't close to zero, they agree on every sign, and their range is a median 9% of the largest size. They agree on the order of the charges' volumes.", "series_in_HSE06": {"hydrostatic_pressure": {"volume_change_%": [-1.5, 0.0, 1.5], "pressure_GPa": [3.48, 0.0, -3.15], "band_gap_eV": [6.121, 6.085, 6.062], "charge_+1": {"change_in_formation_energy_meV": [181, 0, -182], "the_same_at_the_conduction_band_meV": [217, 0, -205], "mean_distance_from_Y_to_its_6_nearest_O_Å": [2.24, 2.253, 2.266], "mean_distance_from_H_to_its_1_nearest_O_Å": [0.966, 0.967, 0.967]}, "charge_0": {"change_in_formation_energy_meV": [165, 0, -160], "mean_distance_from_Y_to_its_7_nearest_O_Å": [2.256, 2.269, 2.281], "mean_distance_from_H_to_its_1_nearest_O_Å": [0.967, 0.967, 0.968]}, "charge_-2": {"change_in_formation_energy_meV": [208, 0, -192], "mean_distance_from_Y_to_its_7_nearest_O_Å": [2.288, 2.3, 2.312], "mean_distance_from_H_to_its_2_nearest_Hf_Å": [2.03, 2.035, 2.038]}, "(+1/0)_above_the_valence_band_eV": [0.442, 0.458, 0.48], "(0/-2)_above_the_valence_band_eV": [4.103, 4.066]}, "biaxial_strain_on_(0 0 1)": {"strain_%": [-2.0, -1.0, 0.0, 1.0, 2.0], "stress_GPa": [-10.51, -5.04, 0.0, 4.52, 8.34], "volume_change_per_unit_strain": 1.42, "band_gap_eV": [6.093, 6.098, 6.085, 6.081, 6.102], "rise_of_the_valence_top_beyond_its_mean_slope_meV": [17, -2, 0, -3, -18], "charge_+1": {"change_in_formation_energy_meV": [316, 146, 0, -142, -279], "the_same_at_the_conduction_band_meV": [323, 158, 0, -147, -262], "mean_distance_from_Y_to_its_6_nearest_O_Å": [2.226, 2.239, 2.253, 2.266, 2.28], "mean_distance_from_H_to_its_1_nearest_O_Å": [0.967, 0.967, 0.967, 0.967, 0.967]}, "charge_0": {"change_in_formation_energy_meV": [293, 144, 0, -135, -254], "mean_distance_from_Y_to_its_7_nearest_O_Å": [2.245, 2.257, 2.269, 2.281, 2.294], "mean_distance_from_H_to_its_1_nearest_O_Å": [0.968, 0.968, 0.967, 0.967, 0.967]}, "charge_-2": {"change_in_formation_energy_meV": [141, 98, 0, -98, -181], "mean_distance_from_Y_to_its_7_nearest_O_Å": [2.282, 2.291, 2.3, 2.31, 2.319], "mean_distance_from_H_to_its_2_nearest_Hf_Å": [2.036, 2.036, 2.035, 2.031, 2.026]}, "(+1/0)_above_the_valence_band_eV": [0.435, 0.457, 0.458, 0.466, 0.484]}, "uniaxial_stress_along_[1 0 0]": {"strain_%": [-1.0, 0.0, 1.0], "stress_GPa": [-3.36, 0.0, 3.11], "volume_change_per_unit_strain": 0.54, "band_gap_eV": [6.071, 6.085, 6.102], "charge_+1": {"change_in_formation_energy_meV": [23, 0, -25], "the_same_at_the_conduction_band_meV": [9, 0, -8], "mean_distance_from_Y_to_its_6_nearest_O_Å": [2.249, 2.253, 2.255], "mean_distance_from_H_to_its_1_nearest_O_Å": [0.966, 0.967, 0.967]}, "charge_0": {"change_in_formation_energy_meV": [42, 0, -36], "mean_distance_from_Y_to_its_7_nearest_O_Å": [2.264, 2.269, 2.273], "mean_distance_from_H_to_its_1_nearest_O_Å": [0.967, 0.967, 0.968]}, "charge_-2": {"change_in_formation_energy_meV": [-16, 0, 15], "mean_distance_from_Y_to_its_7_nearest_O_Å": [2.295, 2.3, 2.306], "mean_distance_from_H_to_its_2_nearest_Hf_Å": [2.032, 2.035, 2.04]}, "(+1/0)_above_the_valence_band_eV": [0.477, 0.458, 0.447]}}, "run_times": ["HSE06 relaxation and search for lower states of the perfect supercell, in the DFT code (144 atoms): 43 s on one H200.", "HSE06 relaxation and search for lower states, in the DFT code, 3 runs (145 atoms): 41 to 56 s each on one H100.", "HSE06 relaxations and searches for lower states under strain of the perfect supercell, in the DFT code, 3 runs (144 atoms): 71 to 142 s each on one H200.", "HSE06 relaxations and searches for lower states under strain, in the DFT code, 3 runs (145 atoms): 277 to 391 s each on one H100.", "DD-r²SCAN relaxation and search for lower states of the perfect supercell, in the DFT code (144 atoms): 57 s on one H100.", "DD-r²SCAN relaxation and search for lower states, in the DFT code, 3 runs (145 atoms): 54 to 71 s each on one H100.", "r²SCAN relaxation and search for lower states of the perfect supercell, in the DFT code (144 atoms): 171 s on 16 vCPUs (AMD EPYC).", "r²SCAN relaxation and search for lower states, in the DFT code, 3 runs (145 atoms): 411 to 1,178 s each on 16 vCPUs (Intel Xeon)."]}